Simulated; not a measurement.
{"step": "SiHI* → SiH* + I*", "face": "NiSi(111)", "method": "r²SCAN+rVV10 single points in two plane-wave PAW programs, our DFT code and VASP 6.6.1 (at 600 eV, mostly on its GW or hard potentials, with real-space projectors and from a rough start in RPBE), on a saddle and the minima on its two sides, as rev-vdW-DF2 made them from a learned potential's path. They share the slab of 90 atoms, the k-mesh and the smearing. Both values are without spin, so that they can be compared. rev-vdW-DF2 found no moment at the saddle, though r²SCAN may have a lower, magnetic state. The minima needn't be the lowest states of the reactants and products, and a star marks what is adsorbed. This tests the programs, and says nothing of the functional's own error.", "bonded": {"before": "Si to 2 Si", "top": "Si to 2 Si; I to 1 Ni and 1 Si", "after": "Si to 2 Ni and 3 Si; I to 1 Ni and 1 Si"}, "top_above_the_minimum_before_it_eV": {"our DFT code": 0.283, "VASP": 0.288, "difference": "0.005 eV, 1.8% of their mean size"}, "top_above_the_minimum_after_it_eV": {"our DFT code": 0.915, "VASP": 0.918, "difference": "0.003 eV, 0.3% of their mean size"}, "run_times": ["r²SCAN+rVV10 single point on a slab in our DFT code, with a search for lower electronic states, 3 runs (93 atoms): 192 to 214 s each on 16 vCPUs (AMD EPYC)."]}